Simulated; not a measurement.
{"formula": "Y3Rh9Si2Bi3", "space_group": "P-62m", "property": "plasma frequency and Fermi velocity", "method": {"name": "r²SCAN", "program": "The DFT code and BoltzTraP2 26.3.1", "known_error": "In our tests on 28 metals, its plasma frequencies missed the measured ones by 13% in the median and were mostly too high, most of all in the magnets Fe and FeSn, at 1.7 and 2.6 times the measured."}, "notes": ["BoltzTraP2 interpolated the bands from 456 irreducible k-points. The sums over the Fermi surface are at 300 K, without spin–orbit coupling. The plasma frequency is Drude's, unscreened. All electrons are taken to have one mean free path λ, which isn't calculated. Correlations that make electrons heavier are left out."], "caution": "Some of these results are doubtful; see the notes after them.", "values": {"plasma_frequency_eV": 3.4, "rms_fermi_velocity_1e5_m_per_s": 4.35, "resistivity_times_mean_free_path_1e-16_ohm_m2": 23.1, "lowest_plasma_frequency_eV": 1.38, "highest_plasma_frequency_eV": 5.56, "resistivity_times_mean_free_path_along_best_axis_1e-16_ohm_m2": 9.34, "resistivity_times_mean_free_path_along_worst_axis_1e-16_ohm_m2": 88.1}, "structure": {"cell": {"a": 9.792, "c": 3.626}, "sites": [["Y", "3f", 0.4007, 0, 0], ["Rh", "3g", 0.1682, 0, 0.5], ["Rh", "6k", 0.1896, 0.7019, 0.5], ["Si", "2c", "1/3", "2/3", 0], ["Bi", "3f", 0.7591, 0, 0]], "relaxed_in": "r²SCAN", "starting_structure": "a guess, made by putting other elements into another crystal's structure, and relaxing or resizing it with learned potentials"}, "ground_state": {"method": "r²SCAN", "program": "dft", "energy_above_hull_meV_per_atom": 14, "magnetic_order": "none"}, "notes_on_the_results": {"notes": ["The plasma frequency is 1.38 eV in the ab plane and 5.56 along c, with a root mean square of 3.40. On their own k-mesh, these sums have 0.41 states per eV and atom at the Fermi level.", "The resistivity times λ is 88.1 × 10⁻¹⁶ Ω m² in the ab plane and 9.34 along c, with a harmonic mean of 23.1.", "Its free electrons move almost only along one direction. Such a metal often opens a gap by a Peierls distortion, which needs a larger cell or less symmetry than the relaxation allows."]}, "run_times": {"this_property": ["r²SCAN single point with band energies, 7 runs (17 atoms, 176 k-points): from 11 s (bands at 35 k-points) to 2.5 min (bands at 320 k-points) on 16 vCPUs, summing to 7.2 min.", "BoltzTraP2, band interpolation and Boltzmann transport, 4 runs (17 atoms, 10 bands): from 3 s (35 irreducible k-points) to 5 s (456 irreducible k-points) on 4 vCPUs (Intel Xeon), summing to 17 s.", "Together these used 1.9 vCPU-hours."]}}